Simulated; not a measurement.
{"property": "energy of slip along a plane", "host": "Cu", "host_structure": "fcc", "slip": "slip by 1/2[1 -1 0] on (1 1 0)", "series": ["The slip by 1/2[1 -1 0] on (1 1 0) in fcc crystals", "Slip in fcc Cu"], "definition": "It's the generalised stacking-fault energy: the excess over the perfect crystal, for each unit of area, as the crystal above a plane slips on that below. Its highest value is the unstable fault energy, and isn't a dislocation's Peierls barrier. On the straight path the atoms and the cell relax only along the normal. Its second half mirrors its first. No atom relaxes along the vector, and the plane keeps its smallest cell, so a lower route may exist.", "method": "r²SCAN, with plane waves and PAW, in a leaning periodic cell of 17 atoms with no vacuum, and one slip plane in its 21 Å. The learned potential PET-MAD mapped 99 shifts, up to 0.9 Å to either side of the straight path. It found no route over 4% lower, and r²SCAN's top fell by under 2% when it was shaken and freed sideways. The plane waves faded out smoothly about a cutoff of 450 eV, with Gaussian smearing of 0.2 eV, and energies are taken to zero width. It was relaxed on 18×13×2 (generalised) k-points, and its energy is on 34×24×4 (generalised). The DFT code's search for lower electronic states ran on each final structure, and included magnetic ones. PBEsol, RPBE and LDA repeated the highest points as single points on r²SCAN's structures, at 360, 360 and 360 eV. The structures were scaled by 0.997 for PBEsol, 1.027 for RPBE and 0.984 for LDA, which brings the pure host to that functional's own volume. There is no spin–orbit coupling, and no vibration or temperature. Neighbours are listed out to 3.08 Å, or to 1.22 times the nearest one's distance if that is more.", "known_errors": "The energy of slip hasn't been checked against measurements. Cells half as long again moved six curves' tops by 0.3% on average. A search on a wider grid, with about four times the points, found no lower unbroken path for any of 20 curves drawn at random.", "geometry_r2SCAN": {"vector_in_the_printed_cells_ang": [2.528, 0.0, 0.0], "its_length_ang": 2.528, "gap_between_the_atomic_planes_ang": 1.264}, "straight_path": {"highest_energy_mJ_per_m2": {"r2SCAN": 772, "PBEsol": 797, "RPBE": 635, "LDA": 838}, "agreement": "The methods agree on the sign. They span 203, or 27% of their mean size.", "its_share_of_the_vector": 0.5, "steepest_slope_r2SCAN_GPa": 9.7, "curve_r2SCAN": {"share_of_the_vector": [0.1, 0.2, 0.3, 0.4, 0.5], "energy_mJ_per_m2": [87.0, 301, 538, 710, 772], "restoring_stress_GPa": [6.55, 9.63, 8.54, 4.79, 0.0], "expansion_along_the_normal_ang": [0.01, 0.02, 0.04, 0.06, 0.07], "shortest_distance_across_the_plane_ang": ["Cu–Cu 2.43", "Cu–Cu 2.37", "Cu–Cu 2.34", "Cu–Cu 2.33", "Cu–Cu 2.33"]}, "at_the_highest_point_r2SCAN": {"on_the_coarser_mesh_mJ_per_m2": 774, "nearest_inequivalent_atoms": [{"element": "Cu", "height_ang": -4.46, "neighbours_ang": "4 Cu at 2.520, 7 Cu at 2.529, 1 Cu at 2.557", "bader_charge_e": 0.0}, {"element": "Cu", "height_ang": -3.21, "neighbours_ang": "1 Cu at 2.465, 1 Cu at 2.514, 4 Cu at 2.520, 2 Cu at 2.528, 4 Cu at 2.551", "bader_charge_e": 0.0}, {"element": "Cu", "height_ang": -1.9, "neighbours_ang": "4 Cu at 2.476, 2 Cu at 2.528, 4 Cu at 2.551, 1 Cu at 2.557, 2 Cu at 2.932", "bader_charge_e": 0.01}, {"element": "Cu", "height_ang": -0.75, "neighbours_ang": "2 Cu at 2.328, 1 Cu at 2.465, 4 Cu at 2.476, 2 Cu at 2.528, 2 Cu at 2.932", "bader_charge_e": -0.02}], "cell_ang": [[2.528, 0.0, 0.0], [0.0, 3.576, 0.0], [0.0, -1.788, 21.56]], "atoms_ang": ["Cu 1.264 1.788 0.715", "Cu 0.000 0.000 1.980", "Cu 1.264 1.788 3.243", "Cu 0.000 0.000 4.506", "Cu 1.264 1.788 5.773", "Cu 0.000 0.000 7.020", "Cu 1.264 1.788 8.330", "Cu 0.000 0.000 9.485", "Cu 0.000 1.788 10.975", "Cu 1.264 0.000 12.130", "Cu 0.000 1.788 13.440", "Cu 1.264 0.000 14.687", "Cu 0.000 1.788 15.954", "Cu 1.264 0.000 17.217", "Cu 0.000 1.788 18.480", "Cu 1.264 0.000 19.745", "Cu 0.000 1.788 21.010"]}}, "perfect_crystal_r2SCAN": {"space_group": "Fm-3m (225)", "unstrained_cell_to_which_the_indices_refer": {"a_ang": 3.576, "b_ang": 3.576, "c_ang": 3.576, "alpha": 90.0, "beta": 90.0, "gamma": 90.0}, "bulk_modulus_at_fixed_shape_and_sites_GPa": 162, "atoms": [{"element": "Cu", "neighbours_ang": "12 Cu at 2.528", "bader_charge_e": 0.0}]}, "run_times": ["r²SCAN relaxation of the perfect crystal, in the DFT code (1 atoms): 12 s on 8 vCPUs (AMD EPYC).", "a search of paths of slip on the learned potential PET-MAD (10 atoms): 25 s on 16 vCPUs (Intel Xeon).", "r²SCAN single points of the perfect crystal, in the DFT code (17 atoms): 338 s on 8 vCPUs (AMD EPYC).", "r²SCAN relaxations and single points along a slip, in the DFT code, 2 runs (17 atoms): 304 to 1,095 s each on 16 vCPUs (AMD EPYC).", "PBEsol search for the perfect crystal's volume, in the DFT code (1 atoms): 4 s on 8 vCPUs (AMD EPYC).", "PBEsol single points on r²SCAN's structures, in the DFT code (17 atoms): 114 s on 16 vCPUs (AMD EPYC).", "RPBE search for the perfect crystal's volume, in the DFT code (1 atoms): 6 s on 8 vCPUs (AMD EPYC).", "RPBE single points on r²SCAN's structures, in the DFT code (17 atoms): 157 s on 16 vCPUs (AMD EPYC).", "LDA search for the perfect crystal's volume, in the DFT code (1 atoms): 4 s on 8 vCPUs (AMD EPYC).", "LDA single points on r²SCAN's structures, in the DFT code (17 atoms): 122 s on 16 vCPUs (AMD EPYC)."]}